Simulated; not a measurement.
{"formula": "Fr2TlYBr6", "space_group": "Fm-3m", "property": "Bader charges", "method": {"name": "r²SCAN+rVV10, with Bader's analysis of the density", "program": "our DFT code", "known_error": "In our tests on over 100 crystals, our DFT code's and VASP's mean charges of an element differed by 0.01 e in the median, and by about 0.3 e at most, in perchlorates, where our DFT code's match a calculation with all the electrons."}, "notes": ["A Bader charge is not an oxidation state: in a salt it's usually smaller, and in an alloy it also counts how the atoms share the space.", "Our own script averages the atoms' charges, and gives any maximum of the density on a bond between two like atoms of a non-metal or metalloid to those atoms.", "The values leave out spin–orbit coupling.", "The remaining notes are on the crystal's structure and ground state.", "Nearly all the compounds of Fr from which the hull is built are copies of like elements' compounds, so a missing competing phase is likelier than usual.", "The gap of a halide in r²SCAN+rVV10 is typically 25 to 35% too narrow, by our tests.", "With spin–orbit coupling a gap in r²SCAN+rVV10 is usually too narrow, so it needn't be nearer the real one than the gap without."], "structure": {"cell": {"a": 11.778}, "sites": [["Fr", "8c", 0.25, 0.25, 0.25], ["Tl", "4a", 0, 0, 0], ["Y", "4b", 0.5, 0.5, 0.5], ["Br", "24e", 0.265, 0, 0]], "relaxed_in": "r²SCAN+rVV10", "starting_structure": "a guess, made by putting other elements into another crystal's structure, with its cell estimated from like compounds, by learned potentials and a fit to DFT's volumes"}, "values": {"mean_charges_e": {"Fr": 0.89, "Tl": 0.68, "Y": 2.07, "Br": -0.76}, "mean_basin_volumes_Å3": {"Fr": 49.5, "Tl": 29.2, "Y": 14.4, "Br": 43.5}}, "ground_state": {"method": "r²SCAN+rVV10", "program": "our DFT code", "energy_above_hull_meV_per_atom": 27, "magnetic_order": "none"}, "run_times": {"this_property": ["Our DFT code, r²SCAN+rVV10 single point with Bader charges (10 atoms, 5×5×5 k-mesh): 43 s on 4 vCPUs (Intel Xeon)."]}}